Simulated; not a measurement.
{"material": "amorphous Ge₂₀Sb₉Te₄₁.₉S₂₉.₁", "family": "chalcogenide glasses", "design": {"Ge": 20, "As": 0, "Sb": 9, "Si": 0, "Ga": 0, "chalcogens": {"Te": 59, "S": 41}}, "nominal_atomic_percent": {"Ge": 20, "Sb": 9, "Te": 41.89, "S": 29.11}, "method": "One small cell of this glass, which a learned potential quenched from the melt. r²SCAN-D3 in the DFT code relaxed the atoms without spin, in a cell whose volume the potential had set, and HSE06 was run on the result. A gap lies between a cell's highest filled and lowest empty levels at Γ. The gap without tail states leaves about four orbitals per hundred atoms out of each band. The formation energy is from the elements' crystals, with no correction. The quench is many orders of magnitude faster than any real melt's, and the glass has no hydrogen or pores, so a deposited film may be denser or lighter. This composition may crystallise or unmix when it is really melted. In tests r²SCAN-D3 lowered the potential's resting cells by 20 to 75 meV/atom, so the potential's structures are approximate.", "check_against_measurements": "None of these values has been checked against measurements.", "atoms_in_the_cell": {"Ge": 16, "S": 24, "Sb": 8, "Te": 34}, "shows_crystalline_order": false, "formation_energy_ev_per_atom": -0.085, "r2scan_gap_ev": 0.273, "r2scan_gap_without_tail_states_ev": 1.157, "hse06_gap_ev": 0.501, "hse06_gap_without_tail_states_ev": 1.519, "relaxation": {"converged": true, "steps": 25, "energy_change_ev": -2.805, "largest_force_left_ev_per_angstrom": 0.04}, "structure_from_the_learned_potential": {"cubic_cell_side_angstrom": 13.844, "positions_angstrom": {"Ge": [[11.471, 11.49, 11.879], [12.122, 2.919, 6.235], [1.563, 10.819, 3.851], [4.003, 2.096, 7.105], [8.128, 9.414, 7.021], [7.679, 13.72, 2.733], [1.587, 11.664, 10.846], [2.119, 13.762, 5.297], [1.144, 4.059, 2.901], [8.088, 4.443, 13.502], [5.316, 0.588, 4.408], [12.036, 0.336, 10.327], [1.645, 0.252, 2.845], [0.573, 2.08, 12.061], [5.659, 4.39, 9.269], [12.612, 5.12, 7.473]], "S": [[5.565, 0.42, 2.185], [6.347, 2.865, 10.754], [7.967, 8.271, 8.961], [13.516, 1.989, 9.994], [7.162, 4.808, 7.674], [4.594, 2.629, 5.005], [9.798, 2.825, 6.286], [10.596, 6.041, 7.86], [2.755, 9.288, 4.953], [9.45, 10.791, 11.228], [11.995, 10.224, 13.617], [5.652, 0.881, 7.954], [11.517, 13.672, 12.461], [1.931, 1.257, 7.106], [12.57, 0.77, 6.823], [3.678, 3.954, 8.295], [0.695, 12.018, 5.53], [4.184, 12.816, 5.435], [13.819, 9.797, 2.663], [2.721, 12.105, 2.335], [10.034, 0.771, 9.433], [7.466, 0.242, 4.946], [6.32, 10.744, 6.928], [1.007, 5.946, 1.697]], "Sb": [[0.214, 11.29, 0.687], [13.785, 5.44, 13.382], [10.229, 8.967, 9.744], [5.36, 10.207, 9.153], [4.946, 9.428, 3.894], [9.337, 4.031, 8.582], [10.191, 0.277, 7.022], [4.773, 0.952, 10.253]], "Te": [[3.11, 11.903, 8.74], [9.254, 5.275, 1.857], [10.389, 10.669, 7.423], [12.551, 2.934, 13.716], [5.59, 5.16, 13.501], [8.379, 7.888, 4.895], [2.641, 2.327, 1.634], [10.937, 8.786, 4.021], [13.038, 11.753, 9.616], [10.342, 11.558, 3.889], [8.171, 1.844, 13.253], [2.115, 4.895, 5.195], [5.462, 6.977, 5.261], [11.716, 5.713, 3.972], [10.885, 6.977, 13.752], [5.926, 9.228, 13.696], [5.378, 5.596, 2.506], [13.062, 13.643, 2.054], [1.955, 13.698, 12.549], [9.517, 5.715, 11.694], [8.205, 11.248, 2.179], [7.338, 3.841, 3.405], [1.782, 9.215, 11.88], [0.253, 5.428, 9.677], [6.536, 12.735, 11.193], [0.038, 6.712, 5.67], [2.29, 4.051, 12.23], [12.582, 2.934, 3.551], [3.822, 8.46, 1.434], [0.014, 8.176, 9.957], [9.605, 1.261, 1.672], [4.76, 11.645, 13.02], [4.931, 6.535, 10.576], [4.07, 7.768, 8.239]]}}, "structure_relaxed_by_dft": {"cubic_cell_side_angstrom": 13.844, "positions_angstrom": {"Ge": [[11.344, 11.501, 12.18], [12.067, 2.849, 6.122], [1.504, 10.821, 3.929], [4.07, 2.037, 7.03], [8.291, 9.576, 6.856], [7.596, 13.758, 2.66], [2.841, 11.427, 11.51], [2.015, 13.722, 5.338], [0.97, 3.937, 2.938], [8.089, 4.661, 13.565], [5.244, 0.552, 4.308], [11.886, 0.109, 10.344], [1.524, 0.248, 2.917], [0.592, 1.845, 12.058], [5.751, 4.472, 9.131], [12.646, 5.035, 7.392]], "S": [[5.475, 0.47, 2.095], [6.601, 2.954, 10.519], [8.229, 8.425, 8.8], [13.48, 1.626, 10.0], [7.242, 4.908, 7.513], [4.485, 2.564, 4.91], [9.784, 2.839, 6.206], [10.624, 5.984, 7.662], [2.721, 9.327, 5.001], [9.398, 10.717, 11.393], [11.721, 10.458, 0.207], [5.737, 0.851, 7.856], [11.27, 13.727, 12.495], [1.967, 1.19, 7.148], [12.417, 0.698, 6.778], [3.785, 3.906, 8.181], [0.594, 12.006, 5.605], [4.085, 12.805, 5.34], [0.086, 9.663, 2.692], [2.586, 12.115, 2.392], [9.904, 0.566, 9.42], [7.354, 0.263, 4.882], [6.451, 10.854, 6.89], [0.944, 5.751, 1.65]], "Sb": [[0.206, 11.249, 0.758], [0.069, 5.308, 13.196], [10.39, 9.341, 9.605], [5.63, 10.264, 9.187], [4.99, 9.477, 4.065], [9.326, 4.032, 8.431], [10.014, 0.13, 6.973], [4.89, 1.041, 10.191]], "Te": [[3.379, 12.054, 9.046], [9.107, 5.697, 1.904], [10.602, 10.865, 7.104], [12.528, 2.925, 13.557], [5.547, 5.286, 13.538], [8.356, 8.035, 4.755], [2.524, 2.285, 1.666], [10.908, 8.736, 3.821], [13.026, 11.586, 10.143], [10.377, 12.07, 3.872], [8.175, 2.073, 13.267], [1.943, 4.844, 5.194], [5.26, 7.049, 5.511], [11.546, 6.011, 3.655], [11.213, 6.804, 13.467], [5.769, 8.086, 13.582], [5.275, 5.68, 3.07], [13.0, 13.522, 2.092], [2.221, 13.718, 12.788], [9.33, 6.013, 11.679], [8.202, 11.279, 2.415], [7.394, 4.02, 3.36], [1.491, 9.079, 11.981], [0.338, 5.143, 9.552], [6.8, 13.028, 11.125], [13.71, 6.631, 5.566], [2.409, 3.644, 11.868], [12.417, 2.865, 3.486], [3.813, 8.649, 1.535], [13.615, 7.892, 10.119], [9.507, 1.398, 1.706], [5.173, 11.62, 12.874], [4.927, 6.547, 10.478], [3.796, 8.225, 8.563]]}}, "run_times": ["a learned potential's quench at 0.5 K/ps in LAMMPS, 4 melts to a run, 4 runs (399 to 401 atoms): 7,702 to 8,303 s each on 4 vCPUs (AMD EPYC).", "a learned potential's quench of 6 small cells in LAMMPS (82 atoms): 253 s on 4 vCPUs (AMD EPYC).", "r²SCAN-D3 relaxation, 6 runs (78 to 82 atoms): 109 to 722 s each on 16 vCPUs (AMD EPYC, Intel Xeon).", "r²SCAN-D3 single point, 6 runs (78 to 82 atoms): 8 to 36 s each on 16 vCPUs (AMD EPYC, Intel Xeon).", "HSE06 single point, 6 runs (78 to 82 atoms): 48 to 117 s each on 16 vCPUs (Intel Xeon)."]}